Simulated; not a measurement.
{"formula": "Pt3IrTe8", "space_group": "C2/m", "property": "plasma frequency and Fermi velocity", "method": {"name": "r²SCAN+rVV10", "program": "The DFT code and BoltzTraP2 26.3.1", "known_error": "In our tests on 28 metals, its plasma frequencies missed the measured ones by 13% in the median and were mostly too high, most of all in the magnets Fe and FeSn, at 1.7 and 2.6 times the measured."}, "notes": ["BoltzTraP2 interpolated the bands from 533 irreducible k-points. The sums over the Fermi surface are at 300 K, without spin–orbit coupling. The plasma frequency is Drude's, unscreened. All electrons are taken to have one mean free path λ, which isn't calculated. Correlations that make electrons heavier are left out."], "values": {"plasma_frequency_eV": 3.55, "rms_fermi_velocity_1e5_m_per_s": 8.09, "resistivity_times_mean_free_path_1e-16_ohm_m2": 33.7, "lowest_plasma_frequency_eV": 2.84, "highest_plasma_frequency_eV": 3.88, "resistivity_times_mean_free_path_along_best_axis_1e-16_ohm_m2": 28.5, "resistivity_times_mean_free_path_along_worst_axis_1e-16_ohm_m2": 51.3}, "structure": {"cell": {"a": 10.624, "b": 8.051, "c": 8.77, "beta": 127.35}, "sites": [["Pt", "2a", 0, 0, 0], ["Pt", "4f", 0.25, 0.25, 0.5], ["Ir", "2b", 0, 0.5, 0], ["Te", "4i", 0.2091, 0, 0.6712], ["Te", "4i", 0.293, 0, 0.3334], ["Te", "8j", 0.0455, 0.2538, 0.8365]], "relaxed_in": "r²SCAN+rVV10", "starting_structure": "a guess, made by putting other elements into another crystal's structure, and relaxing or resizing it with learned potentials"}, "ground_state": {"method": "r²SCAN+rVV10", "program": "dft", "energy_above_hull_meV_per_atom": 0, "magnetic_order": "none"}, "notes_on_the_results": {"notes": ["The plasma frequency is 3.88 eV along b, 3.84 at 2° from the normal to the ab plane and 2.84 at 2° from a, with a root mean square of 3.55. On their own k-mesh, these sums have 0.18 states per eV and atom at the Fermi level.", "The resistivity times λ is 28.5 × 10⁻¹⁶ Ω m² at 3° from the normal to the ab plane, 29.1 along b and 51.3 at 3° from a, with a harmonic mean of 33.7."]}, "run_times": {"this_property": ["r²SCAN+rVV10 single point with band energies, 5 runs (12 atoms, 150 k-points): from 15 s (bands at 88 k-points) to 42 s (bands at 320 k-points) on 16 vCPUs (AMD EPYC), summing to 2.6 min.", "BoltzTraP2, band interpolation and Boltzmann transport, 3 runs (12 atoms, 5 bands): from 6 s (201 irreducible k-points) to 9 s (88 irreducible k-points) on 4 vCPUs (AMD EPYC), summing to 22 s.", "Together these used 44 vCPU-minutes."]}}